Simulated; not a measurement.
{"property": "how strain changes a point defect's energies", "host": "monoclinic ZrO2", "formula": "ZrO2", "defect": "Cl on a site of O paired with La on a site of Zr", "symbol": "Cl_O–La_Zr", "method": "Plane-wave PAW DFT, in a supercell of 144 sites with one k-point away from Γ, Gaussian smearing of 0.01 eV and no symmetry, at 0 K and without vibrations, dispersion or spin–orbit coupling. Each charge starts from its own lowest site, structure and spin, which a search of many sites, rebonded shapes and random moves had found in r²SCAN and HSE06, without strain and with an older build. HSE06 relaxed the atoms to 0.005 eV/Å without strain, and to 0.01 at each strain of the series. DD-r²SCAN and r²SCAN each moved the atoms again, without strain. Each method has its own lattice and elastic constants, and its cutoff's middle is 510 eV in HSE06, 570 eV in DD-r²SCAN and 570 eV in r²SCAN. DD-r²SCAN is a dielectric-dependent global hybrid on r²SCAN, whose 20.6% of exact exchange is the inverse of r²SCAN's optical permittivity. Each relaxed cell was searched for lower electronic states, with an open shell's net spin held. A strained one starts from the unstrained structure and magnetic order, so another form may come lower under strain. Dipoles come from the stress less the perfect supercell's, averaged over the defect's own symmetry. Charged formation energies have Kumagai and Oba's correction, with r²SCAN's static permittivity and its slope in the strain. Their dipoles take the band edge's own slope, in place of the program's estimated offset.", "known_error": "Against measurements, and as a share of their mean size, HSE06 missed the volumes of 12 dopants in Si, Ge, GaAs and diamond by 20% on average, the pressure shifts of 16 levels in Si, Ge, GaAs and InP by 19%, and the traceless dipoles of 6 defects in Si and diamond by 26%, with every clear sign right. Most of those levels' shifts are largely the band's own. No other host was checked, and so no oxide or nitride.", "definitions": "Strain and stress are positive in tension. The conventional cell's a lies along x and its b in the plane of x and y, and tensors are listed as xx, yy, zz, yz, xz and xy. The elastic dipole is minus the formation energy's slope in the strain, with the atoms' chemical potentials fixed. The relaxation volume is that energy's slope in the pressure, where 1 Å³ is 6.24 meV/GPa. It's the crystal's change of volume at a fixed number of sites. An atom's listed neighbours are only its nearest, and may leave out bonds that are over about a tenth longer. A charged defect's values depend on where its electrons go, and have the Fermi level tied to the valence band's top unless they name the conduction band. Where a strain splits either edge, dipoles and slopes take its mean, while the series takes the highest valence state and the lowest conduction one. Under biaxial strain the crystal is a film on the named plane with a free face, and under uniaxial stress a bar along the named direction with free sides, both by linear elasticity. The values hold only for the printed form and its copies under the host's symmetry. Any form on an unlike site or along an unlike bond wasn't strained, though it can lie close in energy and have slopes of the other sign.", "notes": ["By the search it can also take the charge +4, at which it wasn't strained.", "All the methods share a supercell and k-point that needn't have the host's symmetry. Where an unpaired electron has nearly equal orbitals to choose from, that can pick one or turn the dipole.", "At a biaxial strain of -2% in HSE06, the charge +2 may have changed its form, as an atom moved 0.47 Å and its energy is 18 meV higher than the stresses account for.", "In HSE06 the charge -1 has a carrier that is only weakly bound, and spreads over many atoms. Its dipole's shape and axis may follow the supercell and its k-point, so those, its slopes and its series away from pure pressure are unreliable in every method."], "host_crystal": {"space_group": "P2_1/c", "a_b_c_Å": {"HSE06": [5.15, 5.197, 5.323], "DD-r²SCAN": [5.135, 5.199, 5.305], "r²SCAN": [5.153, 5.225, 5.33]}, "β_in_HSE06_degrees": 99.6, "volume_per_atom_Å3": {"HSE06": 11.71, "DD-r²SCAN": 11.65, "r²SCAN": 11.8}, "bulk_modulus_GPa": {"HSE06": 203, "DD-r²SCAN": 185, "r²SCAN": 176}, "elastic_constants_in_HSE06_GPa": {"C11": 344, "C12": 177, "C13": 107, "C15": 45, "C22": 393, "C23": 170, "C25": -6, "C33": 293, "C35": 1, "C44": 87, "C46": -10, "C55": 92, "C66": 130}, "band_gap_eV": {"HSE06": 5.3, "DD-r²SCAN": 6.02, "r²SCAN": 4.15}, "gap_under_pressure_meV_per_GPa": {"HSE06": -3.6, "DD-r²SCAN": 1.9, "r²SCAN": 0.8}, "dipole_to_add_per_unit_charge_for_the_conduction_band_in_HSE06_eV": [0.1, 3.7, -3.5, 0.0, -2.1, 0.0]}, "states": [{"charge": 2, "net_spin_μB": 0, "structure_in_HSE06": {"point_group_within_0.1_Å": "1", "in_words": "One La has 6 O at 2.22 to 2.48 Å and 1 Cl at 2.81 Å, and lies 0.28 Å from a site of Zr, which in the perfect crystal has 7 neighbours at a mean 2.15 Å. One Cl lies between the sites, with 1 O at 1.69 Å. A site of O, which in the perfect crystal has 3 neighbours at a mean 2.08 Å, is empty, with 1 La at 2.20 Å and 2 Zr at 2.33 to 2.38 Å from its middle. The host's other largest moves are O by 0.39 Å, Zr by 0.34 Å and O by 0.32 Å.", "nearest_atoms_Å": ["La 0.77 -1.39 0.14", "Cl -0.38 0.98 -0.85", "O -0.14 -0.35 -1.88", "O 1.64 -2.79 1.62", "O -1.29 -2.11 -0.25", "O 2.01 -2.79 -1.21", "Zr 0.42 1.14 2.80", "Zr -2.46 1.53 0.49", "O 1.82 -0.01 1.76", "O 2.40 0.05 -1.07"]}, "Bader_charges_and_volumes_in_HSE06": "La +2.16 e and 17.2 Å³; Cl +0.10 e and 15.7 Å³; the perfect host's O -1.36 e and 12.7 Å³; the perfect host's Zr +2.73 e and 9.8 Å³", "elastic_dipole_eV": {"HSE06": [27.3, 27.8, 25.5, -3.0, 6.1, 2.2], "DD-r²SCAN": [26.9, 28.5, 22.4, -3.4, 6.9, 1.8], "r²SCAN": [26.3, 26.5, 22.4, -3.4, 6.3, 2.5]}, "relaxation_volume_Å3": {"HSE06": 20.1, "DD-r²SCAN": 19.4, "r²SCAN": 20.4}, "relaxation_volume_with_the_Fermi_level_at_the_conduction_band_Å3": {"HSE06": 18.9, "DD-r²SCAN": 20.0, "r²SCAN": 20.7}, "slopes_of_the_formation_energy": {"meV_per_%_of_biaxial_strain": {"(0 0 1)": {"HSE06": -284, "DD-r²SCAN": -303, "r²SCAN": -279}}, "meV_per_%_of_strain_under_uniaxial_stress": {"[1 0 0]": {"HSE06": -97, "DD-r²SCAN": -98, "r²SCAN": -103}}}}, {"charge": 0, "net_spin_μB": 0, "structure_in_HSE06": {"point_group_within_0.1_Å": "1", "in_words": "One La has 6 O at 2.24 to 2.47 Å and 1 Cl at 2.77 Å, and lies 0.17 Å from a site of Zr, which in the perfect crystal has 7 neighbours at a mean 2.15 Å. One Cl has 2 Zr at 2.45 to 2.48 Å, 7 O at 2.58 to 2.99 Å, 1 La at 2.77 Å and 1 Zr at 3.02 Å, and lies 0.86 Å from a site of O, which in the perfect crystal has 3 neighbours at a mean 2.08 Å. The host's other largest moves are O by 0.43 Å, Zr by 0.40 Å, Zr by 0.34 Å and O by 0.33 Å.", "nearest_atoms_Å": ["La 0.23 -0.18 1.37", "Cl -0.25 0.20 -1.34", "O -0.93 1.63 1.99", "O 1.09 -1.69 2.83", "O -1.73 -1.19 0.84", "O 1.49 1.05 3.02", "O 1.51 -1.75 0.01", "Zr 0.94 2.34 -1.47", "Zr -2.54 -0.66 -0.97", "O 1.91 1.19 0.17", "O -1.18 -2.19 -1.60", "O 0.17 1.70 -3.51", "O -2.89 0.93 -2.36", "O 1.85 -1.52 -2.59", "O 2.38 1.02 -2.40", "Zr 1.18 -0.02 -3.99"]}, "Bader_charges_and_volumes_in_HSE06": "La +2.17 e and 16.6 Å³; Cl -0.70 e and 18.9 Å³", "elastic_dipole_eV": {"HSE06": [25.8, 35.5, 13.7, -0.8, 4.6, 7.1], "DD-r²SCAN": [25.2, 35.7, 11.6, -0.7, 5.6, 7.2], "r²SCAN": [24.2, 33.9, 11.4, -0.6, 5.4, 7.0]}, "relaxation_volume_Å3": {"HSE06": 16.2, "DD-r²SCAN": 13.9, "r²SCAN": 14.4}, "slopes_of_the_formation_energy": {"meV_per_%_of_biaxial_strain": {"(0 0 1)": {"HSE06": -465, "DD-r²SCAN": -471, "r²SCAN": -447}}, "meV_per_%_of_strain_under_uniaxial_stress": {"[1 0 0]": {"HSE06": -75, "DD-r²SCAN": -60, "r²SCAN": -62}}}}, {"charge": -1, "net_spin_μB": 1, "structure_in_HSE06": {"point_group_within_0.04_Å": "1", "in_words": "One La has 6 O at 2.24 to 2.47 Å and 1 Cl at 2.78 Å, and lies 0.17 Å from a site of Zr, which in the perfect crystal has 7 neighbours at a mean 2.15 Å. One Cl has 2 Zr at 2.46 to 2.49 Å, 2 O at 2.58 to 2.67 Å, 1 La at 2.78 Å, 5 O at 2.84 to 3.01 Å and 1 Zr at 3.02 Å, and lies 0.87 Å from a site of O, which in the perfect crystal has 3 neighbours at a mean 2.08 Å. The host's other largest moves are Zr by 0.45 Å, O by 0.42 Å, O by 0.40 Å and O by 0.33 Å. The largest moments, in μB, are 0.41 on Zr.", "nearest_atoms_Å": ["La 0.24 -0.17 1.37", "Cl -0.26 0.20 -1.34", "O -0.91 1.64 2.00", "O -1.70 -1.23 0.86", "O 1.11 -1.68 2.83", "O 1.51 1.05 3.03", "O 1.54 -1.74 0.02", "Zr 0.95 2.33 -1.45", "O 1.92 1.19 0.18", "Zr -2.54 -0.72 -0.94", "O -1.10 -2.23 -1.62", "O 0.19 1.71 -3.50", "O -2.88 0.95 -2.37", "O 1.88 -1.51 -2.58", "O 2.40 1.03 -2.39", "Zr 1.20 -0.02 -3.98", "O -4.10 -1.68 0.15"]}, "Bader_charges_and_volumes_in_HSE06": "La +2.16 e and 16.6 Å³; Cl -0.72 e and 19.1 Å³", "elastic_dipole_eV": {"HSE06": [29.1, 35.7, 14.5, -0.4, 2.5, 4.2], "DD-r²SCAN": [29.5, 35.8, 14.6, -0.2, 3.1, 4.1], "r²SCAN": [28.0, 34.1, 13.4, -0.2, 3.2, 4.5]}, "relaxation_volume_Å3": {"HSE06": 17.9, "DD-r²SCAN": 17.5, "r²SCAN": 17.4}, "relaxation_volume_with_the_Fermi_level_at_the_conduction_band_Å3": {"HSE06": 18.5, "DD-r²SCAN": 17.2, "r²SCAN": 17.3}, "slopes_of_the_formation_energy": {"meV_per_%_of_biaxial_strain": {"(0 0 1)": {"HSE06": -500, "DD-r²SCAN": -494, "r²SCAN": -475}}, "meV_per_%_of_strain_under_uniaxial_stress": {"[1 0 0]": {"HSE06": -116, "DD-r²SCAN": -115, "r²SCAN": -110}}}}], "levels": [{"transition": "(+2/0)", "notes": ["These charges' lowest forms are different centres, on unlike sites, along unlike axes or with their parts exchanged. So this level and its shifts hold only if the defect can move from one to the other.", "In r²SCAN it lies outside the gap."], "above_the_valence_band_eV": {"HSE06": 0.76, "DD-r²SCAN": 0.98, "r²SCAN": -0.01}, "growth_of_its_distance_from_the_valence_band_meV_per_GPa": {"HSE06": -12, "DD-r²SCAN": -17, "r²SCAN": -19}, "growth_of_its_distance_from_the_conduction_band_meV_per_GPa": {"HSE06": 9, "DD-r²SCAN": 19, "r²SCAN": 19}}, {"transition": "(0/-1)", "above_the_valence_band_eV": {"HSE06": 4.94, "DD-r²SCAN": 5.38, "r²SCAN": 4.11}, "growth_of_its_distance_from_the_valence_band_meV_per_GPa": {"HSE06": 10, "DD-r²SCAN": 23, "r²SCAN": 19}, "growth_of_its_distance_from_the_conduction_band_meV_per_GPa": {"HSE06": -14, "DD-r²SCAN": -21, "r²SCAN": -18}}], "agreement_of_the_methods": "Each of the defect's volumes and slopes has 3 methods. Of the 15 that aren't close to zero, they agree on every sign, and their range is a median 8% of the largest size. They agree on the order of the charges' volumes.", "series_in_HSE06": {"hydrostatic_pressure": {"volume_change_%": [-1.5, 0.0, 1.5], "pressure_GPa": [2.91, 0.0, -3.05], "band_gap_eV": [5.294, 5.296, 5.311], "charge_+2": {"change_in_formation_energy_meV": [355, 0, -398], "the_same_at_the_conduction_band_meV": [351, 0, -369], "mean_distance_from_La_to_its_6_nearest_O_Å": [2.336, 2.343, 2.351], "mean_distance_from_Cl_to_its_1_nearest_O_Å": [1.688, 1.693, 1.696]}, "charge_0": {"change_in_formation_energy_meV": [286, 0, -328], "mean_distance_from_La_to_its_6_nearest_O_Å": [2.339, 2.35, 2.364], "mean_distance_from_Cl_to_its_2_nearest_Zr_Å": [2.457, 2.462, 2.466]}, "charge_-1": {"change_in_formation_energy_meV": [330, 0, -354], "mean_distance_from_La_to_its_6_nearest_O_Å": [2.34, 2.351, 2.364], "mean_distance_from_Cl_to_its_2_nearest_Zr_Å": [2.467, 2.472, 2.477]}, "(+2/0)_between_different_centres_above_the_valence_band_eV": [0.723, 0.758, 0.793], "(0/-1)_above_the_valence_band_eV": [4.983, 4.939, 4.914]}, "biaxial_strain_on_(0 0 1)": {"strain_%": [-2.0, -1.0, 0.0, 1.0, 2.0], "stress_GPa": [-8.19, -4.09, 0.0, 3.97, 7.74], "volume_change_per_unit_strain": 1.05, "band_gap_eV": [5.553, 5.396, 5.296, 5.226, 5.17], "rise_of_the_valence_top_beyond_its_mean_slope_meV": [-42, -12, 0, -10, -36], "charge_+2": {"change_in_formation_energy_meV": [452, 257, 0, -302, -642], "the_same_at_the_conduction_band_meV": [965, 457, 0, -442, -894], "mean_distance_from_La_to_its_6_nearest_O_Å": [2.344, 2.336, 2.343, 2.35, 2.357], "mean_distance_from_Cl_to_its_1_nearest_O_Å": [1.724, 1.706, 1.693, 1.681, 1.67]}, "charge_0": {"change_in_formation_energy_meV": [995, 478, 0, -455, -894], "mean_distance_from_La_to_its_6_nearest_O_Å": [2.332, 2.34, 2.35, 2.361, 2.373], "mean_distance_from_Cl_to_its_2_nearest_Zr_Å": [2.42, 2.441, 2.462, 2.482, 2.504]}, "charge_-1": {"change_in_formation_energy_meV": [1092, 522, 0, -485, -943], "mean_distance_from_La_to_its_6_nearest_O_Å": [2.334, 2.342, 2.351, 2.362, 2.373], "mean_distance_from_Cl_to_its_2_nearest_Zr_Å": [2.433, 2.454, 2.472, 2.491, 2.511]}, "(+2/0)_between_different_centres_above_the_valence_band_eV": [1.029, 0.868, 0.758, 0.681, 0.632], "(0/-1)_above_the_valence_band_eV": [5.036, 4.983, 4.939, 4.909, 4.89]}, "uniaxial_stress_along_[1 0 0]": {"strain_%": [-1.0, 0.0, 1.0], "stress_GPa": [-2.3, 0.0, 2.43], "volume_change_per_unit_strain": 0.47, "band_gap_eV": [5.296, 5.296, 5.285], "charge_+2": {"change_in_formation_energy_meV": [94, 0, -104], "the_same_at_the_conduction_band_meV": [94, 0, -126], "mean_distance_from_La_to_its_6_nearest_O_Å": [2.341, 2.343, 2.345], "mean_distance_from_Cl_to_its_1_nearest_O_Å": [1.689, 1.693, 1.697]}, "charge_0": {"change_in_formation_energy_meV": [67, 0, -83], "mean_distance_from_La_to_its_6_nearest_O_Å": [2.347, 2.35, 2.354], "mean_distance_from_Cl_to_its_2_nearest_Zr_Å": [2.458, 2.462, 2.466]}, "charge_-1": {"change_in_formation_energy_meV": [110, 0, -123], "mean_distance_from_La_to_its_6_nearest_O_Å": [2.348, 2.351, 2.355], "mean_distance_from_Cl_to_its_2_nearest_Zr_Å": [2.469, 2.472, 2.476]}, "(+2/0)_between_different_centres_above_the_valence_band_eV": [0.744, 0.758, 0.768], "(0/-1)_above_the_valence_band_eV": [4.982, 4.939, 4.899]}}, "run_times": ["HSE06 relaxation and search for lower states of the perfect supercell, in the DFT code (144 atoms): 37 s on one H200.", "HSE06 relaxation and search for lower states, in the DFT code, 3 runs (144 atoms): 34 to 40 s each on one H100.", "HSE06 relaxations and searches for lower states under strain of the perfect supercell, in the DFT code, 2 runs (144 atoms): 54 to 107 s each on one H100.", "HSE06 relaxations and searches for lower states under strain of the perfect supercell, in the DFT code (144 atoms): 51 s on one H200.", "HSE06 relaxations and searches for lower states under strain, in the DFT code, 3 runs (144 atoms): 220 to 349 s each on one H100.", "DD-r²SCAN relaxation and search for lower states of the perfect supercell, in the DFT code (144 atoms): 49 s on one H200.", "DD-r²SCAN relaxation and search for lower states, in the DFT code, 3 runs (144 atoms): 49 to 59 s each on one H100.", "r²SCAN relaxation and search for lower states of the perfect supercell, in the DFT code (144 atoms): 147 s on 8 vCPUs (AMD EPYC).", "r²SCAN relaxation and search for lower states, in the DFT code, 3 runs (144 atoms): 363 to 798 s each on 8 vCPUs (AMD EPYC 9755)."]}